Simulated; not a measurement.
{"film": "amorphous In–W oxide (In:W = 14:1)", "defect": "an oxygen vacancy", "series": "Oxygen vacancies in amorphous In–W oxide (In:W = 14:1), from site to site", "method": "Plane-wave PAW DFT in our DFT code, at the one k-point (¼, ¼, ¼) and at the film's own fixed lattice. r²SCAN found the structures, with the middle of a smooth cutoff at 330 eV in the searches and then at 540 eV. HSE06, DD-PBE0 and HISS are single points at those structures, at 510 eV. DD-PBE0 has 1/ε∞ = 0.24 of exact exchange, by the film's calculated ε∞, and HISS is a double range-separated hybrid. An even number of electrons was relaxed without spin, and then tested for a lower magnetic state in r²SCAN, but in the hybrids' single points only at saddles with a narrow gap, and where W has about a fifth or more of r²SCAN's highest filled level. \"HSE06, relaxed\" is no single point, but has each structure converged again in HSE06. At each charge DFT relaxed starting structures about the site, and for a full shell that stayed there a learned potential proposed more. The lowest form at the site was taken, which needn't be the lowest in the cell. Where hops were searched, it then settled, step by step, into any lower minimum that it reaches with its electrons kept, either over less than 0.2 eV or, if that minimum is no hop away, by a way no higher than its lowest hop. Values are for the settled form unless they say otherwise. No search was made for single electrons on one or two W ions, which r²SCAN may not hold. A vacancy lies at that O site of the perfect film which is left over when all O are matched to those by the least movement, so it can move while trapped electrons stay on some of the same metals. An ionised one often settles at another site, and its main level then includes that move. Annealing, which wasn't done, would let an ionised one find lower sites and the glass close up further about it, and so raise its levels. Where no other start held two electrons, some moved metals or an O by 1 to 3 Å to make room for them, and how fast such a form arises is unknown. A hop moves an O or H by over 1.5 Å to another site, or changes what an H is bonded to. It keeps any trapped electrons at every minimum and saddle on its way, and in r²SCAN has a barrier back of at least 0.15 eV. Its barrier is r²SCAN's highest saddle over the start, with no zero-point energy or correction for images. Where it has several, those within 0.1 eV of that one were tested too, and some lower ones, as where its prefactor is large. Its rate adds the waiting time over any of them that lengthens the wait by a quarter or more in some method. An untested one may still be the slowest. A rate is along that one way, and counts no time in any minimum but the start. A hop's end may fall further. A single hop may be undone, so these aren't the activation energies of diffusion. Climbing-image nudged elastic bands (NEBs) ran towards the likeliest neighbouring minima. A saddle was sought at each hump, and any that converged was relaxed down both sides, until saddles, or NEBs with no hump, joined the two ends, or a few rounds had run. The lowest hops found are given, with each sort of end in turn. Rates are from harmonic transition-state theory with quantum modes and no thermal expansion, times Skodje and Truhlar's tunnelling factor for a parabolic barrier. A prefactor is one saddle's rate divided by exp(−barrier/kT), so it includes the zero-point energy, which the barrier leaves out. Every method's rate has r²SCAN's prefactor, in which any other mode within 15 cm⁻¹ of zero counts as 15. The modes are the whole cell's, at the lower cutoff. Structures and charges are r²SCAN's. A metal counts as bonded to O and to H within 2.65 and 2.45 Å for In and 2.55 and 2.25 Å for W. A bond to O is broken or made if it passes that by 0.15 Å on both sides. Coordinates are in Å from the O, the vacant site, the H or the middle of two H.", "film's_making": "The film is modelled by 6 cubic and periodic cells of 156 atoms, with no surface and no hydrogen of their own. They're fully oxidised (In at +3, W at +6), so no cation dopes them, and they have no carriers. A learned potential cooled each from a melt, at 30 K/ps from 1,900 to 700 K, at no pressure. Its cations began mixed at random, and cells so small can't show whether they would separate. 1 more of this film's cells was dropped for beginning to crystallise. r²SCAN relaxed the cells to zero pressure, though a cube keeps a shear stress, mostly of 1 to 2 GPa, and aged them: it put a vacancy (neutral, and +2) or a proton at each O, or a hydride beside each metal atom, relaxed, undid that and relaxed again, and kept forms that were over 0.04 eV lower with no O–O or metal–metal bond. A wider search can still find lower ones. A sputtered or ALD film isn't made so, and its structure may differ.", "known_errors": "A random sample of defects was repeated, across some tens of amorphous oxides of In or Sn with various other cations. At the same structures, 55 r²SCAN barriers differed in VASP by 0.04 eV (root mean square; 5% of their mean). Against the RPA at the same structures, 227 barriers differed by 14% of their mean in r²SCAN, 8% in HSE06, 7% in DD-PBE0 and 18% in HISS (root mean squares). On average r²SCAN's were 7% lower, and HISS's 7% higher. The following tests are of the same methods in amorphous In–Ga–Zn oxides, and not in this film. At 34 sites r²SCAN's search was repeated with twice the effort and another seed. Of their 50 lowest barriers, 37 stayed within 0.05 eV. The rest moved by a median of 24%, and three several-fold, mostly as the defect began in another form. At the full cutoff and with opposite finite differences, 12 hops' r²SCAN prefactors moved by 0.08 of a decade (root mean square; 20%), but the harmonic approximation itself wasn't tested. Converged again in cells eight times as large, in r²SCAN at the lower cutoff, 61 barriers moved by 0.10 eV (root mean square; 12% of their mean), and most where the defect rearranges the film widely. Nine more had saddles whose filled level lay over r²SCAN's conduction edge or within 0.3 eV of it, and at least four of those ionised. Even with their electrons kept at the defect, the nine fell by 25% on average (17% in HSE06 at those structures), and two by over 75%. ", "lab_check": "Nothing that this method gives for defects in this film has been checked against measurements. Against six measured amorphous oxides with Sn or Mg, HSE06's gaps were on average 31% too narrow, and HISS's and DD-PBE0's 12 and 15% off (root mean squares). What follows is of the same method in oxides of In, Ga and Zn alone. We found no measured barrier or rate that is known to be this defect's, so these values are unchecked. Models of films' anneals and transistors' drift that were built on like calculations have missed their tests against measurements.", "cell": {"atoms": "In56 W4 O96", "side_Å": 12.72, "film's_density_g/cm³": 7.04}, "site": "cell 2, site 130 (In4), an O that was chosen at random, apart from its cell's others", "charges": [{"charge": "+2", "start": {"vacant_O_site_in_the_perfect_film": {"its_metals_(and_how_many_O_each_has)": "In at 2.10 Å (6 O), In at 2.11 Å (5 O), In at 2.14 Å (6 O), In at 2.34 Å (6 O)", "Bader_charge_e": -1.26, "electron's_potential_energy_over_the_mean_at_O_eV": 0.08}}, "search": "12 relaxations at neighbouring places, 15 NEBs and 13 saddles", "hops": [{"hop": "the vacancy moves", "saddles_on_the_way": 2, "at_the_highest": "a rearrangement on the way", "film's_change": {"furthest_move": "O by 2.50 Å", "move_over_0.5_Å": "7 O and 1 In", "bonds_broken": "8 In–O", "bonds_made": "7 In–O"}, "saddle": {"its_unstable_mode_moves_most": "O", "moving_O's_metals": "In at 2.09 Å (5 O), In at 2.17 Å (6 O), In at 2.64 Å (6 O)", "atoms_within_3.5_Å_of_the_moving_O_xyz": "O 0.00 0.00 0.00; In 0.23 1.93 0.77; In -1.60 0.62 -1.33; O 1.68 -0.50 1.89; In 2.21 -1.45 -0.19; O -2.31 -1.26 -0.41; O -0.12 2.32 -1.36; In -2.16 -0.20 1.64; O -0.82 -1.84 1.99; In -0.99 -2.85 -0.11; O -0.29 0.20 -3.01; O -2.65 1.50 0.46; O 1.06 -3.06 0.29; W 0.83 -1.81 2.82; O 0.10 1.85 2.96", "imaginary_wavenumber_cm⁻¹": 135}, "end": {"metals_about_the_emptied_site": "In4"}, "end_over_the_start_eV": {"r²SCAN": 0.22, "HSE06": 0.18, "DD-PBE0": 0.19, "HISS": 0.13, "HSE06, relaxed": 0.19}, "barrier_eV": {"r²SCAN": 0.84, "HSE06": 0.97, "DD-PBE0": 0.96, "HISS": 1.09, "HSE06, relaxed": 1.01}, "barrier's_range_across_methods": {"eV": 0.25, "percent_of_their_mean": 25}, "zero-point_change_eV": -0.04, "rates": {"100 °C": {"prefactor_THz": 57.0, "log10_of_the_rate_per_second": {"r²SCAN": 2.3, "HSE06": 0.6, "DD-PBE0": 0.7, "HISS": -1.0, "HSE06, relaxed": 0.2}, "range_in_decades": 3.3}, "250 °C": {"prefactor_THz": 51.0, "log10_of_the_rate_per_second": {"r²SCAN": 5.6, "HSE06": 4.3, "DD-PBE0": 4.4, "HISS": 3.2, "HSE06, relaxed": 4.0}, "range_in_decades": 2.4}, "400 °C": {"prefactor_THz": 48.0, "log10_of_the_rate_per_second": {"r²SCAN": 7.4, "HSE06": 6.4, "DD-PBE0": 6.5, "HISS": 5.5, "HSE06, relaxed": 6.2}, "range_in_decades": 1.8}}}, {"hop": "the vacancy moves", "saddles_on_the_way": 2, "film's_change": {"furthest_move": "O by 2.75 Å", "move_over_0.5_Å": "6 O", "bonds_broken": "6 In–O", "bonds_made": "5 In–O"}, "saddle": {"its_unstable_mode_moves_most": "O", "moving_O's_metals": "In at 1.96 Å (5 O), In at 2.01 Å (5 O), In at 2.46 Å (6 O)", "atoms_within_3.5_Å_of_the_moving_O_xyz": "O 0.00 0.00 0.00; In 1.75 -0.21 0.87; In -1.01 -0.87 -1.51; O -2.39 0.04 0.35; In -1.37 -1.43 1.46; O -0.16 2.75 0.95; In 0.64 2.72 -1.00; O 2.67 -0.94 -0.94; O -1.31 -2.68 -0.52; O 1.10 0.37 2.87; In -2.19 2.33 0.48; O 0.52 -1.25 -3.00", "imaginary_wavenumber_cm⁻¹": 168}, "end": {"metals_about_the_emptied_site": "In3"}, "end_over_the_start_eV": {"r²SCAN": 0.24, "HSE06": 0.26, "DD-PBE0": 0.26, "HISS": 0.19, "HSE06, relaxed": 0.29}, "barrier_eV": {"r²SCAN": 1.0, "HSE06": 0.93, "DD-PBE0": 0.93, "HISS": 0.78, "HSE06, relaxed": 0.89}, "barrier's_range_across_methods": {"eV": 0.22, "percent_of_their_mean": 24}, "zero-point_change_eV": 0.01, "rates": {"100 °C": {"prefactor_THz": 40.0, "log10_of_the_rate_per_second": {"r²SCAN": 0.1, "HSE06": 1.1, "DD-PBE0": 1.0, "HISS": 3.1, "HSE06, relaxed": 1.5}, "range_in_decades": 3.0}, "250 °C": {"prefactor_THz": 48.0, "log10_of_the_rate_per_second": {"r²SCAN": 4.1, "HSE06": 4.8, "DD-PBE0": 4.7, "HISS": 6.2, "HSE06, relaxed": 5.1}, "range_in_decades": 2.1}, "400 °C": {"prefactor_THz": 53.0, "log10_of_the_rate_per_second": {"r²SCAN": 6.2, "HSE06": 6.8, "DD-PBE0": 6.7, "HISS": 7.9, "HSE06, relaxed": 7.0}, "range_in_decades": 1.6}}}, {"hop": "the vacancy moves", "saddles_on_the_way": 2, "film's_change": {"furthest_move": "O by 3.01 Å", "move_over_0.5_Å": "6 O and 2 In", "bonds_broken": "12 In–O", "bonds_made": "8 In–O"}, "saddle": {"its_unstable_mode_moves_most": "O", "moving_O's_metals": "In at 1.98 Å (6 O), In at 1.98 Å (6 O)", "atoms_within_3.5_Å_of_the_moving_O_xyz": "O 0.00 0.00 0.00; In -1.77 -0.76 0.44; In 0.86 1.53 -0.92; O 2.23 -1.30 0.31; O -0.35 -2.64 0.55; O -2.63 0.80 -0.90; In -1.42 0.02 -2.57; O 2.12 0.12 -2.20; O -2.04 0.10 2.31; W 1.28 -2.47 1.35; O -1.80 -1.88 -1.76; O -0.32 1.75 -2.64; O -0.53 3.15 -0.17; O 2.74 1.84 -0.07; O 0.91 -1.57 2.83", "imaginary_wavenumber_cm⁻¹": 163}, "end": {"metals_about_the_emptied_site": "In4"}, "end_over_the_start_eV": {"r²SCAN": 1.13, "HSE06": 0.99, "DD-PBE0": 1.0, "HISS": 0.84, "HSE06, relaxed": 1.01}, "barrier_eV": {"r²SCAN": 1.71, "HSE06": 1.56, "DD-PBE0": 1.57, "HISS": 1.4, "HSE06, relaxed": 1.57}, "barrier's_range_across_methods": {"eV": 0.31, "percent_of_their_mean": 20}, "zero-point_change_eV": 0.06, "rates": {"100 °C": {"prefactor_THz": 1.2, "log10_of_the_rate_per_second": {"r²SCAN": -11.0, "HSE06": -9.0, "DD-PBE0": -9.2, "HISS": -6.8, "HSE06, relaxed": -9.1}, "range_in_decades": 4.2}, "250 °C": {"prefactor_THz": 1.7, "log10_of_the_rate_per_second": {"r²SCAN": -4.3, "HSE06": -2.8, "DD-PBE0": -2.9, "HISS": -1.3, "HSE06, relaxed": -2.9}, "range_in_decades": 3.0}, "400 °C": {"prefactor_THz": 1.9, "log10_of_the_rate_per_second": {"r²SCAN": -0.5, "HSE06": 0.6, "DD-PBE0": 0.5, "HISS": 1.8, "HSE06, relaxed": 0.6}, "range_in_decades": 2.3}}}]}], "note_on_the_runs": "A run of rough relaxations has up to four, with the time of all and the steps of the longest.", "run_times": ["rough r²SCAN relaxations of a search, in our DFT code, 3 runs (155 atoms): 531 to 901 s each on 4 vCPUs (AMD EPYC, Intel Xeon).", "rough r²SCAN bands, with their saddles and descents, in our DFT code, 15 runs (155 atoms): 356 to 4,637 s each on 4 vCPUs (AMD EPYC, Intel Xeon).", "r²SCAN saddle search and single point, in our DFT code, 3 runs (155 atoms): 324 to 374 s each on 8 vCPUs (AMD EPYC).", "single points in HSE06, DD-PBE0, HISS, with the search for lower states, in our DFT code, 6 runs (155 atoms): 42 to 76 s each on one H100.", "HSE06 saddle search and single point, in our DFT code, 3 runs (155 atoms): 35 to 62 s each on one H100.", "r²SCAN relaxation and single point, in our DFT code, 3 runs (155 atoms): 343 to 834 s each on 8 vCPUs (AMD EPYC, Intel Xeon).", "HSE06 relaxation and single point, in our DFT code, 3 runs (155 atoms): 22 to 44 s each on one H100.", "the whole cell's rough r²SCAN force constants, by finite differences, in our DFT code, 4 runs (155 atoms): 155 to 171 s each on one H100."]}